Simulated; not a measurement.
{"formula": "Cs3GdV2O8", "space_group": "P-3m1", "property": "orbital make-up of the electronic states", "method": {"name": "r²SCAN, with Löwdin's projections of the states", "program": "our DFT code", "known_error": "In our tests on 61 crystals, our DFT code and VASP agreed within 0.05 eV on a centre and 1 point on a share nine times in ten, but another choice of orbitals often changes a share by 10 to 60% of itself, and typically moves a centre by 0.1 eV, or by 0.3 for an early metal's d and 0.7 for a metal's p."}, "notes": ["Our DFT code projects the states on free atoms' orbitals, made orthogonal by Löwdin's method, and our own script averages over energy, so counts and shares are approximate.", "A shell's centre is the mean energy of the middle 80% of its filled states, over all its element's atoms, and its marks are the means around their 10% and 90% points. Its count includes its share of the bonds, so a formally empty shell has one too.", "What a shell has below the lowest energy that is counted, as in the 2s bands of N, O and F, is left out, so its count can be short.", "r²SCAN puts Gd's filled 4f states about 3 eV too high, and its empty ones too low.", "Energies are from the valence-band top, and states are counted down to −12 eV, or −17 for Cs 5p. A shell may have gaps between its marks, so its centre is a mean and needn't be a level. Weight in a distant band can pull a mark far out, and the centre too.", "The shares of the highest filled and the lowest empty state are means over any states that are degenerate with them. Those within 0.3 eV can differ, since a flatter band nearby can outweigh that state.", "The rest of the states lies in shells that aren't named, such as most elements' outer s, or in no orbital, as between the atoms. Most metals' empty p shells aren't projected on, so their neighbours' counts and shares take in part of that weight.", "The empty d shell of Cs isn't projected on, so the other atoms' shares take in part of that weight.", "The d shell of Gd is wide enough to take in part of the neighbours' states, so its weight in the filled states can be too high.", "These states are calculated without spin–orbit coupling, which would split Cs 5p and Gd 4f.", "The remaining notes are on the crystal's structure and ground state.", "In a wide-gap oxide of Ti, V, Nb, Ta, Mo or W, the gap in r²SCAN is typically 0 to 15% below the measured edge of absorption, by our tests.", "r²SCAN can choose the wrong magnetic order, or give one to a crystal that really has none."], "caution": "The crystal's structure or ground state is in some doubt; see the notes after the results.", "structure": {"cell": {"a": 6.135, "c": 8.337}, "sites": [["Cs", "1a", 0, 0, 0], ["Cs", "2d", "1/3", "2/3", 0.2731], ["Gd", "1b", 0, 0, 0.5], ["V", "2d", "1/3", "2/3", 0.7242], ["O", "2d", "1/3", "2/3", 0.9229], ["O", "6i", 0.1784, 0.8216, 0.6578]], "relaxed_in": "r²SCAN", "starting_structure": "a guess, made by putting other elements into another crystal's structure, and relaxing or resizing it with learned potentials"}, "values": {"filled_shells": {"Cs 5p": {"electrons_per_atom": 5.9, "centre_eV": -6.38, "lower_mark_eV": -6.8, "upper_mark_eV": -5.4}, "Gd 5d": {"electrons_per_atom": 1.2, "centre_eV": -2.38, "lower_mark_eV": -4.4, "upper_mark_eV": -0.8}, "Gd 4f": {"electrons_per_atom": 7.1, "centre_eV": -2.06, "lower_mark_eV": -2.7, "upper_mark_eV": -1.4}, "V 3d": {"electrons_per_atom": 3.0, "centre_eV": -2.67, "lower_mark_eV": -3.3, "upper_mark_eV": -2.0}, "O 2p": {"electrons_per_atom": 4.9, "centre_eV": -1.6, "lower_mark_eV": -3.1, "upper_mark_eV": -0.2}}, "shares_within_0.3_eV_of_the_valence_band_top_percent": {"O 2p": 96, "Gd 4f": 1, "the rest": 2}, "shares_within_0.3_eV_of_the_conduction_band_bottom_percent": {"V 3d": 63, "O 2p": 17, "Gd 5d": 14, "the rest": 5}, "shares_of_the_highest_filled_state_percent": {"O 2p": 93, "Gd 4f": 4, "the rest": 2}, "shares_of_the_lowest_empty_state_percent": {"V 3d": 62, "Gd 5d": 19, "O 2p": 13, "the rest": 6}, "other_spins_edge_below_the_valence_band_top_eV": 0.06, "other_spins_edge_above_the_conduction_band_bottom_eV": 0.11, "top_and_bottom_have_opposite_spins": false}, "ground_state": {"method": "r²SCAN", "program": "our DFT code", "energy_above_hull_meV_per_atom": 0, "magnetic_order": "ferromagnetic", "kind_of_order_is_decided_in_this_method": false}, "notes_on_the_results": {"notes": ["The highest energy at which Cs 5p holds most of the states is −5.98 eV, and the next band begins 2.65 eV above that.", "The remaining notes are on the crystal's structure and ground state.", "The magnetic order is undecided, since the lowest states are too close to rank with confidence.", "The gap depends on the order: in r²SCAN and on the same k-points, another state, with opposed spins and no net moment, has a gap that is 0.10 eV wider."]}, "run_times": {"this_property": ["Our DFT code, r²SCAN single point with density of states (14 atoms, 75 k-points, 847-point k-mesh for the density of states, spin-polarised): 59 s on 16 vCPUs (Intel Xeon)."]}}